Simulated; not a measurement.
{"film": "amorphous In₂O₃", "defect": "two H in an oxygen vacancy", "series": "Pairs of H in oxygen vacancies in amorphous In₂O₃, from site to site", "method": "Plane-wave PAW DFT in our DFT code, at the one k-point (¼, ¼, ¼) and at the film's own fixed lattice. r²SCAN found the structures, with the middle of a smooth cutoff at 330 eV in the searches and then at 540 eV. HSE06, DD-PBE0 and HISS are single points at those structures, at 510 eV. DD-PBE0 has 1/ε∞ = 0.243 of exact exchange, by the film's calculated ε∞, and HISS is a double range-separated hybrid. An even number of electrons was relaxed without spin, and then tested for a lower magnetic state in r²SCAN, but in the hybrids only at saddles with a narrow gap. \"HSE06, relaxed\" is no single point, but has each structure converged again in HSE06. At each charge DFT relaxed starting structures about the site, and for a full shell that stayed there a learned potential proposed more. The lowest form at the site was taken, which needn't be the lowest in the cell. Where hops were searched, it then settled, step by step, into any lower minimum that it reaches with its electrons kept, either over less than 0.2 eV or, if that minimum is no hop away, by a way no higher than its lowest hop. Values are for the settled form unless they say otherwise. At charge 0 only forms with both H on metals were searched, and others may lie lower. At +2, which was searched less widely, the pair is H₂, or one H on metal with a hydroxyl near it. A hop moves an O or H by over 1.5 Å to another site, or changes what an H is bonded to. It keeps any trapped electrons at every minimum and saddle on its way, and in r²SCAN has a barrier back of at least 0.15 eV. Its barrier is r²SCAN's highest saddle over the start, with no zero-point energy or correction for images. Where it has several, those within 0.1 eV of that one were tested too, and some lower ones, as where its prefactor is large. Its rate adds the waiting time over any of them that lengthens the wait by a quarter or more in some method. An untested one may still be the slowest. A rate is along that one way, and counts no time in any minimum but the start. A hop's end may fall further. A single hop may be undone, so these aren't the activation energies of diffusion. Climbing-image nudged elastic bands (NEBs) ran towards the likeliest neighbouring minima. A saddle was sought at each hump, and any that converged was relaxed down both sides, until saddles, or NEBs with no hump, joined the two ends, or a few rounds had run. The lowest hops found are given, with each sort of end in turn. Rates are from harmonic transition-state theory with quantum modes and no thermal expansion, times Skodje and Truhlar's tunnelling factor for a parabolic barrier. A prefactor is one saddle's rate divided by exp(−barrier/kT), so it includes the zero-point energy, which the barrier leaves out. Every method's rate has r²SCAN's prefactor, in which any other mode within 15 cm⁻¹ of zero counts as 15. The modes are the whole cell's, at the lower cutoff. Structures and charges are r²SCAN's. In, Ga and Zn count as bonded to O within 2.65, 2.35 and 2.5 Å, and to H within 2.45, 2.2 and 2.25. A bond to O is broken or made if it passes that by 0.15 Å on both sides. Coordinates are in Å from the O, the vacant site, the H or the middle of two H.", "film's_making": "The film is modelled by 7 cubic, periodic and stoichiometric cells of 180 atoms, with no surface and no hydrogen of their own. A learned potential cooled each from a melt, at 30 K/ps from 1,900 to 700 K, at no pressure. Most compositions were cooled more slowly, but those like this one then tend to crystallise. 5 more of this film's cells were dropped for beginning to crystallise. r²SCAN relaxed the cells to zero pressure, though a cube keeps a shear stress of about 1 GPa, and aged them: it put a vacancy (neutral, and +2) or a proton at each O, or a hydride beside each metal atom, relaxed, undid that and relaxed again, and kept any form that was over 0.04 eV lower with no O–O or metal–metal bond. A wider search can still find lower ones. A sputtered or ALD film isn't made so, and its structure may differ.", "known_errors": "At 34 sites r²SCAN's search was repeated with twice the effort and another seed. Of their 50 lowest barriers, 37 stayed within 0.05 eV. The rest moved by a median of 24%, and three several-fold, mostly as the defect began in another form. At the full cutoff and with opposite finite differences, 12 hops' r²SCAN prefactors moved by 0.08 of a decade (root mean square; 20%), but the harmonic approximation itself wasn't tested. Converged again in cells eight times as large, in r²SCAN at the lower cutoff, 61 barriers moved by 0.10 eV (root mean square; 12% of their mean), and most where the defect rearranges the film widely. Nine more had saddles whose filled level lay over r²SCAN's conduction edge or within 0.3 eV of it, and at least four of those ionised. Even with their electrons kept at the defect, the nine fell by 25% on average (17% in HSE06 at those structures), and two by over 75%. At the same structures, 31 r²SCAN barriers differed in VASP by 0.05 eV (root mean square; 6%). Against the RPA at the same structures, 36 barriers of defects with H were on average 12% lower in r²SCAN, and 7 to 8% in HSE06 and DD-PBE0, while HISS's scattered by 12%. For 24 of bare vacancies, the root mean square difference was 5% in HSE06 and DD-PBE0, 10% in r²SCAN and 14% in HISS.", "lab_check": "We found no measured barrier or rate that is known to be this defect's, so these values are unchecked. Models of films' anneals and transistors' drift that were built on like calculations have missed their tests against measurements.", "cell": {"atoms": "In72 O108", "side_Å": 13.44, "film's_density_g/cm³": 6.77}, "site": "cell 4, site 148 (In4), an O that was chosen at random, apart from its cell's others", "charges": [{"charge": "0", "start": {"vacant_O_site_in_the_perfect_film": {"its_metals_(and_how_many_O_each_has)": "In at 2.05 Å (6 O), In at 2.11 Å (6 O), In at 2.20 Å (6 O), In at 2.23 Å (6 O)", "Bader_charge_e": -1.3, "electron's_potential_energy_over_the_mean_at_O_eV": -0.08}, "hydrogen_is": "two H on metals", "hydrogen": [{"nearest_O_Å": 2.794, "its_metals": "In at 1.90 Å (5 O), In at 2.07 Å (5 O), In at 2.35 Å (5 O)", "other_H_Å": 3.904, "Bader_charge_e": -0.5}, {"nearest_O_Å": 2.375, "its_metals": "In at 1.84 Å (6 O), In at 1.97 Å (5 O), In at 2.18 Å (5 O)", "other_H_Å": 3.904, "Bader_charge_e": -0.48}]}, "search": "91 relaxations at neighbouring places, 23 NEBs and 34 saddles", "ionising": "It can give electrons to the conduction band, as it becomes one H on metal and a hydroxyl. In r²SCAN the lowest such way found has its top 0.98 eV over the start. That is only an upper bound, and has no rate, since the band lies well over its true edge at this k-point.", "hops": [{"hop": "H moves among the metals", "saddles_on_the_way": 1, "H_moves_Å": [0.04, 4.08], "film's_change": {"furthest_move": "O by 0.31 Å"}, "saddle": {"its_unstable_mode_moves_most": "H", "hydrogen": [{"nearest_O_Å": 2.778, "its_metals": "In at 1.90 Å (5 O), In at 2.03 Å (5 O), In at 2.31 Å (5 O)", "other_H_Å": 4.638, "Bader_charge_e": -0.5}, {"nearest_O_Å": 2.027, "its_metals": "In at 1.83 Å (5 O), In at 2.00 Å (6 O)", "other_H_Å": 4.638, "Bader_charge_e": -0.41}], "atoms_within_3.5_Å_of_the_moving_H_xyz": "H 0.00 0.00 0.00; In 0.72 -0.48 1.61; In -0.79 -1.23 -1.37; O 0.30 0.56 -1.92; O -0.16 -2.30 0.68; O 1.32 1.54 1.29; In 2.10 0.99 -0.92; O -1.23 0.37 2.33; O -2.73 -0.95 -0.36; In -2.84 0.76 0.83; O 0.85 -2.47 -1.96; O 2.46 -1.83 1.44; In 1.70 -3.00 -0.12", "imaginary_wavenumber_cm⁻¹": 316}, "end": {"hydrogen_is": "two H on metals", "hydrogen": [{"nearest_O_Å": 2.761, "its_metals": "In at 1.90 Å (5 O), In at 2.08 Å (5 O), In at 2.33 Å (5 O)", "other_H_Å": 6.022, "Bader_charge_e": -0.5}, {"nearest_O_Å": 2.569, "its_metals": "In at 1.82 Å (5 O), In at 2.14 Å (5 O)", "other_H_Å": 6.022, "Bader_charge_e": -0.41}]}, "end_over_the_start_eV": {"r²SCAN": -0.31, "HSE06": -0.34, "DD-PBE0": -0.34, "HISS": -0.4, "HSE06, relaxed": -0.35}, "barrier_eV": {"r²SCAN": 0.92, "HSE06": 0.92, "DD-PBE0": 0.92, "HISS": 0.99, "HSE06, relaxed": 0.93}, "barrier's_range_across_methods": {"eV": 0.06, "percent_of_their_mean": 7}, "zero-point_change_eV": -0.03, "rates": {"100 °C": {"prefactor_THz": 15.0, "log10_of_the_rate_per_second": {"r²SCAN": 0.7, "HSE06": 0.7, "DD-PBE0": 0.7, "HISS": -0.1, "HSE06, relaxed": 0.7}, "range_in_decades": 0.9, "H's_rate_over_D's": 1.5}, "250 °C": {"prefactor_THz": 14.0, "log10_of_the_rate_per_second": {"r²SCAN": 4.2, "HSE06": 4.3, "DD-PBE0": 4.2, "HISS": 3.6, "HSE06, relaxed": 4.2}, "range_in_decades": 0.6, "H's_rate_over_D's": 1.4}, "400 °C": {"prefactor_THz": 13.0, "log10_of_the_rate_per_second": {"r²SCAN": 6.2, "HSE06": 6.2, "DD-PBE0": 6.2, "HISS": 5.7, "HSE06, relaxed": 6.2}, "range_in_decades": 0.5, "H's_rate_over_D's": 1.3}}}, {"hop": "from two H on metals to one H on metal and a hydroxyl", "saddles_on_the_way": 1, "H_moves_Å": [2.42, 0.08], "film's_change": {"furthest_move": "In by 0.64 Å", "move_over_0.5_Å": "1 In", "bonds_broken": "1 In–O"}, "saddle": {"its_unstable_mode_moves_most": "H", "hydrogen": [{"nearest_O_Å": 1.508, "its_metals": "In at 2.13 Å (4 O), In at 2.13 Å (5 O), In at 2.23 Å (5 O)", "other_H_Å": 4.702, "Bader_charge_e": -0.11}, {"nearest_O_Å": 2.375, "its_metals": "In at 1.84 Å (5 O), In at 1.95 Å (5 O), In at 2.17 Å (5 O)", "other_H_Å": 4.702, "Bader_charge_e": -0.48}], "atoms_within_3.5_Å_of_the_moving_H_xyz": "H 0.00 0.00 0.00; O 0.72 1.20 -0.56; In -1.61 0.00 1.39; In -0.07 -1.94 -0.87; In -1.18 1.10 -1.54; O 2.02 -1.35 -0.68; O -0.07 1.24 2.34; O -1.91 1.85 0.26; O -0.46 -0.64 -2.65; O 1.40 -1.44 2.06; In 0.43 2.77 0.91; In 2.63 0.55 -1.37", "imaginary_wavenumber_cm⁻¹": 1284}, "end": {"hydrogen_is": "one H on metal and a hydroxyl", "hydrogen": [{"nearest_O_Å": 0.976, "next_O_Å": 2.19, "between_those_O_Å": 2.77, "nearest_O's_metals": "In at 2.24 Å (6 O), In at 2.26 Å (5 O), In at 2.28 Å (5 O)", "other_H_Å": 5.445, "Bader_charge_e": 0.57}, {"nearest_O_Å": 2.373, "its_metals": "In at 1.84 Å (5 O), In at 1.95 Å (5 O), In at 2.17 Å (5 O)", "other_H_Å": 5.445, "Bader_charge_e": -0.48}], "trapped_electrons": {"of_the_highest_filled_level": "In with 4 O has 16% (and gains 0.58 e), In with 5 O has 15% (and gains 0.56 e)", "closest_of_those_metals": "In–In at 3.09 Å, against 3.92 in the perfect film"}}, "end_over_the_start_eV": {"r²SCAN": 0.02, "HSE06": -0.1, "DD-PBE0": -0.1, "HISS": 0.06, "HSE06, relaxed": -0.1}, "barrier_eV": {"r²SCAN": 1.42, "HSE06": 1.44, "DD-PBE0": 1.44, "HISS": 1.68, "HSE06, relaxed": 1.44}, "barrier's_range_across_methods": {"eV": 0.27, "percent_of_their_mean": 18}, "zero-point_change_eV": -0.05, "rates": {"100 °C": {"prefactor_THz": 220.0, "log10_of_the_rate_per_second": {"r²SCAN": -4.8, "HSE06": -5.1, "DD-PBE0": -5.1, "HISS": -8.4, "HSE06, relaxed": -5.1}, "range_in_decades": 3.6, "H's_rate_over_D's": 3.3}, "250 °C": {"prefactor_THz": 87.0, "log10_of_the_rate_per_second": {"r²SCAN": 0.3, "HSE06": 0.0, "DD-PBE0": 0.0, "HISS": -2.3, "HSE06, relaxed": 0.1}, "range_in_decades": 2.6, "H's_rate_over_D's": 1.9}, "400 °C": {"prefactor_THz": 64.0, "log10_of_the_rate_per_second": {"r²SCAN": 3.2, "HSE06": 3.0, "DD-PBE0": 3.0, "HISS": 1.2, "HSE06, relaxed": 3.0}, "range_in_decades": 2.0, "H's_rate_over_D's": 1.7}}}, {"hop": "H moves among the metals", "saddles_on_the_way": 3, "H_moves_Å": [3.54, 3.69], "film's_change": {"furthest_move": "O by 1.93 Å", "move_over_0.5_Å": "9 O and 3 In", "bonds_broken": "10 In–O", "bonds_made": "10 In–O"}, "saddle": {"its_unstable_mode_moves_most": "H", "hydrogen": [{"nearest_O_Å": 2.417, "its_metals": "In at 2.02 Å (5 O), In at 2.20 Å (5 O)", "other_H_Å": 2.628, "Bader_charge_e": -0.47}, {"nearest_O_Å": 2.646, "its_metals": "In at 1.77 Å (5 O), In at 2.16 Å (5 O)", "other_H_Å": 2.628, "Bader_charge_e": -0.43}], "atoms_within_3.5_Å_of_the_moving_H_xyz": "H 0.00 0.00 0.00; In -0.06 2.02 0.11; In -0.40 -0.70 2.05; O 0.52 1.16 2.05; O -1.59 -0.98 -1.80; H 0.53 0.73 -2.47; O -1.98 1.79 -0.64; In -0.17 -2.53 -1.46; O 1.85 -1.83 -1.48; O -2.59 -0.76 1.33; O 1.69 -1.77 1.79; In 2.20 0.22 -2.18; O 3.18 0.32 -0.10; In -3.22 0.15 -0.67; In 3.00 -1.75 0.24; In 2.69 1.57 1.59", "imaginary_wavenumber_cm⁻¹": 276}, "end": {"hydrogen_is": "two H on metals", "hydrogen": [{"nearest_O_Å": 2.538, "its_metals": "In at 1.86 Å (5 O), In at 1.89 Å (5 O)", "other_H_Å": 3.373, "Bader_charge_e": -0.45}, {"nearest_O_Å": 2.844, "its_metals": "In at 1.77 Å (5 O), In at 2.34 Å (5 O)", "other_H_Å": 3.373, "Bader_charge_e": -0.43}]}, "end_over_the_start_eV": {"r²SCAN": 0.47, "HSE06": 0.57, "DD-PBE0": 0.57, "HISS": 0.54, "HSE06, relaxed": 0.55}, "barrier_eV": {"r²SCAN": 1.46, "HSE06": 1.66, "DD-PBE0": 1.65, "HISS": 1.84, "HSE06, relaxed": 1.65}, "barrier's_range_across_methods": {"eV": 0.38, "percent_of_their_mean": 23}, "zero-point_change_eV": -0.12, "rates": {"100 °C": {"prefactor_THz": 3500.0, "log10_of_the_rate_per_second": {"r²SCAN": -4.1, "HSE06": -6.9, "DD-PBE0": -6.8, "HISS": -9.3, "HSE06, relaxed": -6.7}, "range_in_decades": 5.1, "H's_rate_over_D's": 1.9}, "250 °C": {"prefactor_THz": 2000.0, "log10_of_the_rate_per_second": {"r²SCAN": 1.3, "HSE06": -0.7, "DD-PBE0": -0.6, "HISS": -2.4, "HSE06, relaxed": -0.6}, "range_in_decades": 3.7, "H's_rate_over_D's": 1.5}, "400 °C": {"prefactor_THz": 1600.0, "log10_of_the_rate_per_second": {"r²SCAN": 4.3, "HSE06": 2.7, "DD-PBE0": 2.8, "HISS": 1.4, "HSE06, relaxed": 2.8}, "range_in_decades": 2.8, "H's_rate_over_D's": 1.4}}, "notes": ["Its prefactor is unusually large, as the modes are much softer at the saddle. The harmonic rate may be too high, or another of its saddles may limit it."]}]}], "note_on_the_runs": "A run of rough relaxations has up to four, with the time of all and the steps of the longest.", "run_times": ["rough r²SCAN relaxations of a search, in our DFT code, 24 runs (181 atoms): 351 to 1,430 s each on 8 vCPUs (AMD EPYC).", "rough r²SCAN bands, with their saddles and descents, in our DFT code, 23 runs (181 atoms): 115 to 3,977 s each on 8 vCPUs (AMD EPYC, Intel Xeon).", "r²SCAN saddle search and single point, in our DFT code, 4 runs (181 atoms): 424 to 485 s each on 8 vCPUs (AMD EPYC).", "single points in HSE06, DD-PBE0, HISS, with the search for lower states, in our DFT code, 6 runs (181 atoms): 38 to 45 s each on one H200.", "HSE06 saddle search and single point, in our DFT code, 3 runs (181 atoms): 27 to 35 s each on one H200.", "r²SCAN relaxation and single point, in our DFT code, 3 runs (181 atoms): 302 to 456 s each on 8 vCPUs (AMD EPYC).", "HSE06 relaxation and single point, in our DFT code, 3 runs (181 atoms): 20 to 27 s each on one H200.", "the whole cell's rough r²SCAN force constants, by finite differences, in our DFT code, 4 runs (181 atoms): 197 to 219 s each on one H200."]}